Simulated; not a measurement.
{"series": "Adsorption of the hydrides of group 15 on hydroxylated monoclinic ZrO₂(-111), with 4.5 bridging OH per nm²", "what_changes": "the element", "about": "These values are gathered from the members' own records, and the series may have further members that aren't given here. A pair of members is compared in the methods that have both. The methods disagree on it if two put it in opposite orders, each by more than any stated margin, and it's otherwise too close to tell if one is within that margin. Signs are counted likewise. A percentage is null where the mean size is within the margin. Agreement between methods doesn't show that they're right.", "quantities": [{"quantity": "adsorption energy, in eV", "methods_and_checks": ["Plane-wave PAW DFT, with one adsorbate in a periodic slab's cell. A learned potential proposed the poses, r²SCAN+rVV10 relaxed the best, and the other functionals took its lowest structure, which they relaxed again on metals and left as it was elsewhere, so another form may be lower in them. Each value is for the lowest structure found in which the adsorbate stays whole, counted from the clean slab and the free adsorbate, and is negative for binding. A member that reacted in every start, or in effect in its lowest structure, is missing. Reactions weren't searched for and no barrier was calculated, so a member with no remark on a lower product may be only metastable too. Members can also differ in their cell, as each one's coverage shows, and unlike surfaces in their slab's thickness and in how fully they're ended."], "members": [{"member": "NH3", "note": "0.8 per nm²; N bonded to the surface's Zr at 2.40 Å, hydrogen-bonded, with 1 Zr–O bond of the slab opened; its class is unchecked against measurements", "r²SCAN+rVV10": -1.26, "rev-vdW-DF2": -1.18, "RPBE-D3": -1.2, "HSE06-D3": -1.32, "ωB97M-V": -1.26}, {"member": "PH3", "note": "0.8 per nm²; P bonded to the surface's Zr at 2.95 Å; its class is unchecked against measurements", "r²SCAN+rVV10": -0.6, "rev-vdW-DF2": -0.53, "RPBE-D3": -0.51, "HSE06-D3": -0.72, "ωB97M-V": -0.62}, {"member": "AsH3", "note": "0.8 per nm²; As bonded to the surface's Zr at 3.09 Å; its class is unchecked against measurements", "r²SCAN+rVV10": -0.53, "rev-vdW-DF2": -0.44, "RPBE-D3": -0.47, "HSE06-D3": -0.68, "ωB97M-V": -0.57}], "agreement": {"margin": 0.05, "all methods": {"on_each_member's_sign": {"agree": 3, "disagree": 0}, "on_each_pair's_order": {"agree": 2, "disagree": 0, "too_close_to_tell": 1}}, "rev-vdW-DF2 against r²SCAN+rVV10": {"on_each_member's_sign": {"agree": 3, "disagree": 0}, "on_each_pair's_order": {"agree": 3, "disagree": 0}, "mean_difference": 0.08, "mean_absolute_difference_as_percent_of_the_mean_size": 10.0, "mean_absolute_difference_in_changes_between_members_as_percent_of_their_mean_size": 2.7}, "RPBE-D3 against r²SCAN+rVV10": {"on_each_member's_sign": {"agree": 3, "disagree": 0}, "on_each_pair's_order": {"agree": 2, "disagree": 0, "too_close_to_tell": 1}, "mean_difference": 0.07, "mean_absolute_difference_as_percent_of_the_mean_size": 8.8, "mean_absolute_difference_in_changes_between_members_as_percent_of_their_mean_size": 4.1}, "HSE06-D3 against r²SCAN+rVV10": {"on_each_member's_sign": {"agree": 3, "disagree": 0}, "on_each_pair's_order": {"agree": 2, "disagree": 0, "too_close_to_tell": 1}, "mean_difference": -0.11, "mean_absolute_difference_as_percent_of_the_mean_size": 13.8, "mean_absolute_difference_in_changes_between_members_as_percent_of_their_mean_size": 12.3}, "ωB97M-V against r²SCAN+rVV10": {"on_each_member's_sign": {"agree": 3, "disagree": 0}, "on_each_pair's_order": {"agree": 2, "disagree": 0, "too_close_to_tell": 1}, "mean_difference": -0.02, "mean_absolute_difference_as_percent_of_the_mean_size": 2.5, "mean_absolute_difference_in_changes_between_members_as_percent_of_their_mean_size": 5.5}}}]}